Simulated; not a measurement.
{"film": "amorphous In–Ga–Zn oxide (In:Ga:Zn = 1:3:2)", "defect": "one Cl in place of an O", "series": "Cl atoms in place of O in amorphous In–Ga–Zn oxide (In:Ga:Zn = 1:3:2), from site to site", "method": "Plane-wave PAW DFT in our DFT code, at the one k-point (¼, ¼, ¼) and at the film's own fixed lattice. r²SCAN found the structures, with the middle of a smooth cutoff at 330 eV in the searches and then at 540 eV. HSE06, DD-PBE0 and HISS are single points at those structures, at 510 eV. DD-PBE0 has 1/ε∞ = 0.294 of exact exchange, by the film's calculated ε∞, and HISS is a double range-separated hybrid. An even number of electrons was relaxed without spin, and then tested for a lower magnetic state in r²SCAN, but not in the hybrids. \"HSE06, relaxed\" is no single point, but has each structure converged again in HSE06. At each charge DFT relaxed starting structures about the site. Where a first round of those gave a form of the wanted sort, with an even number of electrons, a learned potential proposed more. The lowest form of that sort was taken, which needn't be the lowest in the cell. Where hops were searched, it then settled, step by step, into any lower minimum that it reaches with its charge kept, either over less than 0.2 eV or, if that minimum is no hop away, by a way no higher than its lowest hop. The film wasn't annealed about it. At +1 it's the ion Cl⁻ at the chosen O's site, or within 2.5 Å of it. At −1, r²SCAN searched for a form that traps two further electrons on metals, of which one lies within 4.2 Å of that site or of the ion. Where there is none, or the level (+1/−1) lies over the conduction edge, it's a shallow donor as far as this search shows, and any such trap is at most metastable. Its starts had the ion at or beside its site, so that form and level are for an ion that has had no time to diffuse away. Parting into a neutral vacancy and a distant ion is often lower, and is estimated apart, where both were calculated. That adds the vacancy's formation energy to that of the added ion that is its cell's lowest in r²SCAN, with no interaction or barrier. Charge 0 wasn't searched, since all three traps of one electron that we tested gave it to the band in a larger cell. A hop moves the defect by over 1.5 Å, or changes which anions are bonded to each other. It keeps its charge all the way, and in r²SCAN has a barrier back of at least 0.15 eV. Ways on which the charge leaves for a band weren't aimed at, and don't count. A move of under 2.5 Å counts only if the ion both loses a metal and gains one. Changing places with an O was hardly searched. A hop may only cross the void that it's in, and leaving that can take several times as much, so the lowest doesn't show how mobile it is. Its hops were aimed at places between the film's atoms. Most leave its own site vacant, though an O may move in. Those by way of a second vacancy, which may be far lower, weren't searched. A hop's barrier is r²SCAN's highest saddle over the start, with no zero-point energy or correction for images. Where it has several, those within 0.1 eV of that one were tested too, and some lower ones, as where its prefactor is large. Its rate adds the waiting time over any of them that lengthens the wait by a quarter or more in some method. An untested one may still be the slowest. A rate is along that one way, and counts no time in any minimum but the start. A hop's end may fall further. A single hop may be undone, so these aren't the activation energies of diffusion. Climbing-image nudged elastic bands (NEBs) ran towards the likeliest neighbouring minima. A saddle was sought at each hump, and any that converged was relaxed down both sides, until saddles, or NEBs with no hump, joined the two ends, or a few rounds had run. The lowest hops found are given, with each sort of end in turn. Rates are from harmonic transition-state theory with quantum modes and no thermal expansion, times Skodje and Truhlar's tunnelling factor for a parabolic barrier. A prefactor is one saddle's rate divided by exp(−barrier/kT), so it includes the zero-point energy, which the barrier leaves out. Every method's rate has r²SCAN's prefactor, in which any other mode within 15 cm⁻¹ of zero counts as 15. The modes are the whole cell's, at the lower cutoff. Structures and charges are r²SCAN's. A way that was still unjoined after a few rounds of NEBs was dropped, unless those put it under every joined hop, in which case more were run. In, Ga and Zn count as bonded to O, F or N within 2.65, 2.35 and 2.5 Å, and to Cl within 0.35 more. Two anions are bonded within 2.1 Å, or 2.3 with Cl. A metal's count of O leaves out an added O₂. Its bond to O is broken or made if it passes that length by 0.15 Å on both sides.", "film's_making": "The film is modelled by 8 cubic, periodic and stoichiometric cells of 168 atoms, with no surface and no hydrogen of their own. A learned potential cooled each from a melt, at 10 K/ps from 1,900 to 700 K, at no pressure. r²SCAN relaxed the cells to zero pressure, though a cube keeps a shear stress of about 1 GPa, and aged them: it put a vacancy (neutral, and +2) or a proton at each O, or a hydride beside each metal atom, relaxed, undid that and relaxed again, and kept any form that was over 0.04 eV lower with no O–O or metal–metal bond. A wider search can still find lower ones. A sputtered or ALD film isn't made so, and its structure may differ.", "known_errors": "At 14 sites of seven such defects in two compositions, r²SCAN's search was repeated with about twice the starts and paths. Two, of F and Cl in an O's place, found lower starts and hadn't ended. Of the others' 14 lowest barriers, eight stayed within 0.05 eV, and six fell, by 3 to 23%, so a lower hop is often missed. Converged again in cells four times as large, in r²SCAN at the lower cutoff, 13 barriers moved by 0.06 eV (root mean square; 4% of their mean), and one of them by about 20%. Another, which moves 26 atoms, didn't converge there. At the same structures, 94 r²SCAN barriers, none of them O₂'s, differed in VASP by 0.05 eV (root mean square; 4% of their mean), and the oxide ion's by 9%. Against the RPA at the same structures, 131 barriers of F, Cl, N₂ and the oxide ion differed by 8% in r²SCAN, 4% in HSE06, 5% in DD-PBE0 and 14% in HISS (root mean squares, over their mean of 1.3 eV). These defects' prefactors weren't tested, and nor was the harmonic approximation.", "lab_check": "We know of no measured barrier or rate that is surely this defect's, so these values are unchecked.", "cell": {"atoms": "In12 Ga36 Zn24 O96", "side_Å": 12.77, "film's_density_g/cm³": 5.48}, "site": "cell 6, site 122 (Ga2Zn2), an O that was chosen at random, apart from its cell's others", "charges": [{"charge": "+1", "start": {"it_is": "a chloride ion", "its_anions": [{"atom": "Cl", "its_metals_(and_how_many_O_each_has)": "Ga at 2.20 Å (3 O), Zn at 2.55 Å (4 O), Ga at 2.63 Å (4 O), Zn at 2.83 Å (4 O)", "Bader_charge_e": -0.64}]}, "search": "18 relaxations at neighbouring places, 17 NEBs and 18 saddles, some of which may be the same", "hops": [{"hop": "Cl moves to another place", "its_move_Å": 2.81, "its_metals": {"kept": "Ga", "lost": "GaZn2", "gained": "GaZn"}, "from_its_site_at_the_start_and_the_end_Å": [0.5, 2.4], "an_O_ends_within_1_Å_of_where_it_was": false, "saddles_on_the_way": 1, "film's_change": {"furthest_move": "Cl by 2.81 Å", "move_over_0.5_Å": "1 Cl, 4 O, 1 Zn and 1 Ga", "bonds_broken": "1 Ga–O and 2 Zn–O", "bonds_made": "1 Ga–O and 3 Zn–O"}, "saddle": {"its_unstable_mode_moves_most": "Cl", "its_anions": [{"atom": "Cl", "its_metals_(and_how_many_O_each_has)": "Ga at 2.23 Å (4 O), Ga at 2.46 Å (4 O), Zn at 2.57 Å (4 O)", "Bader_charge_e": -0.63}], "atoms_within_3.5_Å_of_the_moving_Cl_xyz": "Cl 0.00 0.00 0.00; Ga 0.68 1.43 1.57; Ga -1.11 -2.14 0.50; Zn -2.12 0.96 -1.11; O -1.86 -1.40 -1.15; O 0.80 2.66 0.09; O 1.82 -0.11 2.10; Ga -0.56 -1.31 -2.50; O -0.80 1.47 -2.38; O 1.19 -0.76 -2.65; O -0.84 -1.58 2.42; Zn -2.22 -0.04 2.07; O -1.20 1.55 2.39; O 0.51 -3.03 0.46; Ga 0.25 2.82 -1.67", "imaginary_wavenumber_cm⁻¹": 55}, "end": {"it_is": "a chloride ion", "its_anions": [{"atom": "Cl", "its_metals_(and_how_many_O_each_has)": "Ga at 2.41 Å (4 O), Ga at 2.62 Å (4 O), Zn at 2.74 Å (4 O)", "Bader_charge_e": -0.65}]}, "end_over_the_start_eV": {"r²SCAN": 0.54, "HSE06": 0.49, "DD-PBE0": 0.46, "HISS": 0.35, "HSE06, relaxed": 0.51}, "barrier_eV": {"r²SCAN": 0.75, "HSE06": 0.68, "DD-PBE0": 0.66, "HISS": 0.57, "HSE06, relaxed": 0.71}, "barrier's_range_across_methods": {"eV": 0.17, "percent_of_their_mean": 26}, "zero-point_change_eV": 0.03, "rates": {"100 °C": {"prefactor_THz": 0.52, "log10_of_the_rate_per_second": {"r²SCAN": 1.6, "HSE06": 2.5, "DD-PBE0": 2.8, "HISS": 4.0, "HSE06, relaxed": 2.2}, "range_in_decades": 2.3}, "250 °C": {"prefactor_THz": 0.64, "log10_of_the_rate_per_second": {"r²SCAN": 4.6, "HSE06": 5.2, "DD-PBE0": 5.4, "HISS": 6.3, "HSE06, relaxed": 5.0}, "range_in_decades": 1.7}, "400 °C": {"prefactor_THz": 0.7, "log10_of_the_rate_per_second": {"r²SCAN": 6.3, "HSE06": 6.7, "DD-PBE0": 6.9, "HISS": 7.5, "HSE06, relaxed": 6.6}, "range_in_decades": 1.3}}}], "barriers_of_the_other_hops_that_were_found,_in_r²SCAN_at_the_lower_cutoff_eV": [1.0, 2.51, 2.74], "notes": ["r²SCAN's search also met a minimum 0.58 eV under the start, with the defect 3.5 Å away and 4 of the atoms moved by over 0.5 Å."]}], "note_on_the_runs": "A run of rough relaxations has up to four, with the time of all and the steps of the longest.", "run_times": ["rough r²SCAN relaxations of a search, in our DFT code, 5 runs (168 atoms): 504 to 3,356 s each on 4 vCPUs (AMD EPYC, Intel Xeon).", "rough r²SCAN bands, with their saddles and descents, in our DFT code, 17 runs (168 atoms): 255 to 5,214 s each on 4 vCPUs (AMD EPYC, Intel Xeon).", "r²SCAN saddle search and single point, in our DFT code (168 atoms): 192 s on 8 vCPUs (AMD EPYC).", "single points in HSE06, DD-PBE0, HISS, with the search for lower states, in our DFT code, 2 runs (168 atoms): 42 to 46 s each on one H100.", "HSE06 saddle search and single point, in our DFT code (168 atoms): 28 s on one H100.", "r²SCAN relaxation and single point, in our DFT code (168 atoms): 185 s on 8 vCPUs (AMD EPYC).", "HSE06 relaxation and single point, in our DFT code (168 atoms): 22 s on one H100.", "the whole cell's rough r²SCAN force constants, by finite differences, in our DFT code, 2 runs (168 atoms): 175 to 236 s each on one H100."]}